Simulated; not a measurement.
{"series": "Ordered monolayers: R = benzyl; bare monoclinic ZrO₂(-111); 4.51 molecules per nm²", "what_changes": "the head", "about": "These values are gathered from the members' own records, and the series may have further members that aren't given here. A pair of members is compared in the methods that have both. The methods disagree on it if two put it in opposite orders, each by more than any stated margin, and it's otherwise too close to tell if one is within that margin. Signs are counted likewise. A percentage is null where the mean size is within the margin. Agreement between methods doesn't show that they're right.", "quantities": [{"quantity": "the energy of the equation, per molecule, in eV", "methods_and_checks": ["Plane-wave PAW DFT in VASP 6.6.1, at 0 K with no vibrations. rev-vdW-DF2 relaxed the structures, and r²SCAN+rVV10, optB88-vdW and BEEF-vdW are single points on those. These calculations missed our marks against measured monolayers, as their changes of work function are off by 69 to 87%, mostly too negative, and their energies are unchecked. A second, harder search of 55 random layers found a packing over 0.1 eV lower for 3 of them, by up to 0.3 eV (16%). It moved their changes of work function, which depend strongly on the packing, by about 0.14 eV (12%) on average, and by up to 1.6 eV."], "members": [{"member": "R–COOH → RCOO* + H*", "rev-vdW-DF2": -2.18, "r²SCAN+rVV10": -2.42, "optB88-vdW": -2.45, "BEEF-vdW": -1.72}, {"member": "R–PO(OH)₂ → RPO₃H* + H*", "note": "A proton has passed between the cell's heads, which hold 0 and 2 acidic H, so the equation gives only their average form.", "rev-vdW-DF2": -2.8, "r²SCAN+rVV10": -3.08, "optB88-vdW": -3.1, "BEEF-vdW": -2.08}, {"member": "R–SH → RS* + H*", "note": "Protons moved as it relaxed. In each cell the molecules have given 1 to the face, where by the equation they give 2. The values are of the relaxed structure.", "rev-vdW-DF2": -1.47, "r²SCAN+rVV10": -1.64, "optB88-vdW": -1.69, "BEEF-vdW": -0.97}], "agreement": {"margin": 0.1, "all methods": {"on_each_member's_sign": {"agree": 3, "disagree": 0}, "on_each_pair's_order": {"agree": 3, "disagree": 0}}, "r²SCAN+rVV10 against rev-vdW-DF2": {"on_each_member's_sign": {"agree": 3, "disagree": 0}, "on_each_pair's_order": {"agree": 3, "disagree": 0}, "mean_difference": -0.23, "mean_absolute_difference_as_percent_of_the_mean_size": 10.7, "mean_absolute_difference_in_changes_between_members_as_percent_of_their_mean_size": 8.3}, "optB88-vdW against rev-vdW-DF2": {"on_each_member's_sign": {"agree": 3, "disagree": 0}, "on_each_pair's_order": {"agree": 3, "disagree": 0}, "mean_difference": -0.263, "mean_absolute_difference_as_percent_of_the_mean_size": 12.2, "mean_absolute_difference_in_changes_between_members_as_percent_of_their_mean_size": 6.0}, "BEEF-vdW against rev-vdW-DF2": {"on_each_member's_sign": {"agree": 3, "disagree": 0}, "on_each_pair's_order": {"agree": 3, "disagree": 0}, "mean_difference": 0.56, "mean_absolute_difference_as_percent_of_the_mean_size": 26.0, "mean_absolute_difference_in_changes_between_members_as_percent_of_their_mean_size": 19.5}}}, {"quantity": "the change of work function, in eV", "methods_and_checks": ["Plane-wave PAW DFT in VASP 6.6.1, at 0 K with no vibrations. rev-vdW-DF2 relaxed the structures, and r²SCAN+rVV10, optB88-vdW and BEEF-vdW are single points on those. These calculations missed our marks against measured monolayers, as their changes of work function are off by 69 to 87%, mostly too negative, and their energies are unchecked. A second, harder search of 55 random layers found a packing over 0.1 eV lower for 3 of them, by up to 0.3 eV (16%). It moved their changes of work function, which depend strongly on the packing, by about 0.14 eV (12%) on average, and by up to 1.6 eV."], "members": [{"member": "R–COOH → RCOO* + H*", "rev-vdW-DF2": -0.77, "r²SCAN+rVV10": -0.72, "optB88-vdW": -0.76, "BEEF-vdW": -0.64}, {"member": "R–PO(OH)₂ → RPO₃H* + H*", "note": "A proton has passed between the cell's heads, which hold 0 and 2 acidic H, so the equation gives only their average form.", "rev-vdW-DF2": -0.84, "r²SCAN+rVV10": -0.76, "optB88-vdW": -0.83, "BEEF-vdW": -0.73}, {"member": "R–SH → RS* + H*", "note": "Protons moved as it relaxed. In each cell the molecules have given 1 to the face, where by the equation they give 2. The values are of the relaxed structure.", "rev-vdW-DF2": -1.27, "r²SCAN+rVV10": -1.25, "optB88-vdW": -1.26, "BEEF-vdW": -1.2}], "agreement": {"margin": 0.3, "all methods": {"on_each_member's_sign": {"agree": 3, "disagree": 0}, "on_each_pair's_order": {"agree": 2, "disagree": 0, "too_close_to_tell": 1}}, "r²SCAN+rVV10 against rev-vdW-DF2": {"on_each_member's_sign": {"agree": 3, "disagree": 0}, "on_each_pair's_order": {"agree": 2, "disagree": 0, "too_close_to_tell": 1}, "mean_difference": 0.05, "mean_absolute_difference_as_percent_of_the_mean_size": 5.2, "mean_absolute_difference_in_changes_between_members_as_percent_of_their_mean_size": 12.0}, "optB88-vdW against rev-vdW-DF2": {"on_each_member's_sign": {"agree": 3, "disagree": 0}, "on_each_pair's_order": {"agree": 2, "disagree": 0, "too_close_to_tell": 1}, "mean_difference": 0.01, "mean_absolute_difference_as_percent_of_the_mean_size": 1.0, "mean_absolute_difference_in_changes_between_members_as_percent_of_their_mean_size": 0.0}, "BEEF-vdW against rev-vdW-DF2": {"on_each_member's_sign": {"agree": 3, "disagree": 0}, "on_each_pair's_order": {"agree": 2, "disagree": 0, "too_close_to_tell": 1}, "mean_difference": 0.103, "mean_absolute_difference_as_percent_of_the_mean_size": 10.8, "mean_absolute_difference_in_changes_between_members_as_percent_of_their_mean_size": 12.0}}}]}